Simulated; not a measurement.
{"reaction": "TiH2I2 + AlH3 → TiH3I + AlH2I", "what": "Exchange of ligands in the gas: I on Ti changes places with H on the Al of AlH3.", "about": "One reaction of two uncharged molecules in the gas. The first is a precursor for atomic layer or chemical vapour deposition, a fragment of one or the product of its earlier exchanges, and the other a co-reactant, etchant, by-product or radical that it may meet. Such reactions run where doses overlap, and are only analogues of those on a surface. The reaction was listed by rule, so the same pair may react faster in another way, and its molecules may never have been made. Each is taken as a monomer, though some, such as BH3 and many of Al's, dimerise. Formulas show which atoms are joined, and no multiple bonds.", "method": {"program": "PySCF 2.15.1, in Gaussian basis sets with density fitting. Elements beyond Kr have scalar-relativistic core potentials, and lighter ones no relativity.", "search": "The learned potential OrbMol-v2 searched each molecule's shapes, conformers and spins. It sought the path from random guesses with the bonds half made, and by drawing the free molecules together, and followed each saddle down on both sides. Isomers of one complex are taken to interconvert freely.", "structures": "The lowest few forms of each molecule and the lowest path's saddles were relaxed in ωB97X-D3(BJ), in def2-TZVP with def2-SVP on C and H. So were that path's intermediates, and the reactants' complex and the deepest one where the potential binds them by over 34 kJ/mol, in one whole spin. That functional also gave the harmonic vibrations (by finite differences), the dipoles, the Mayer bond orders and the Hirshfeld charges, whose free atoms are spherical, spin-restricted Hartree–Fock ones.", "energies": "Single points on those structures in def2-TZVPD, with no counterpoise correction. ωB97M-V is the main method, and each molecule has the spin that is lowest in it. Open shells are unrestricted, and so is a singlet saddle, pair's complex or molecule with a partly filled d shell, where ωB97X-D3(BJ) finds that lower. Those states were tested for stability only in that functional, from which the others start. The d⁰ molecules of Cr, Ru and Os were tested too, unless a doubt says otherwise, but are taken as open shells only where all four functionals prefer that by 8 kJ/mol or more, since exact exchange favours it. Other singlet molecules are restricted and untested. r²SCAN has no exact exchange, and usually puts barriers too low. Spin–orbit coupling is left out, but for the levels of free O, OH and halogen atoms, which are from separate first-order PBE0 runs in our DFT code.", "CCSD(T)": "On restricted Hartree–Fock orbitals with a frozen core, in def2-TZVPP, plus MP2's change on going to def2-QZVPP. It isn't extrapolated to a complete basis. Transition metals' outer s and p shells, and the d shells of Ga to Br and In to I, are correlated in these valence bases with no counterpoise correction, which overbinds their saddles and complexes (by up to 26 kJ/mol, or 39%, in a few tests in MP2).", "thermal_terms": "Ideal gases at 1 bar, of rigid rotors with unscaled harmonic vibrations, each in one conformer. The entropy of modes under about 100 cm⁻¹ is damped by Grimme's formula. All the methods share these terms.", "rates": "Transition-state theory from the free reactants over each saddle, with Eckart's tunnelling. That is in series with their meeting, as hard spheres 5 Å across, and with the products' parting, by detailed balance with such a meeting (or for a single product, with its falling apart at kT/h). They're forward rates, in the limit of high pressure, with any complex in a steady state. An error of 10 kJ/mol changes one eightfold at 300 °C. The shared entropies' error can be tenfold too, and isn't in the spread."}, "known_errors": ["Against measurements on small molecules, ωB97M-V missed three of our five marks. Its reaction enthalpies are off by 7 kJ/mol on average (8%) in 27 cases with no transition metal, which passed, and by 20 (24%) in 14 with one, which missed. Its 16 rates of abstraction are off threefold on average, which passed. Its 12 other rates are off twentyfold, and their changes between like cases by 106%, which missed. The worst are its only two of transition metals: Ti(NMe2)4 with NH3 is ten million times too slow, for no known reason, and Fe(CO)4 with H2, which changes spin, 20,000 times too fast. Its 20 activation energies are off by 7 kJ/mol (42%), which missed. In that order CCSD(T), which lacks that Ti case, is off by 6%, 16%, elevenfold, eightfold and 21%. Four more cases have no calculated rate. Nearly all the rates are of silanes and germanes, and none is of Mo, W, Ru, Rh or Ir, nor of an exchange between centres, a silylation, an addition to an oxo or a transfer of O.", "In 47 random cases with a rate, most of them small, a separate search from other random starts gave one over ten times higher in 1 (2%), by 300,000 times, and over ten times lower in 2.", "DFT refines only the potential's lowest saddle for a stage, unless that fails. "], "molecules": {"TiH2I2": {"spin": "singlet", "reacting_bonds": ["Ti–I 2.50 Å, order 1.24"], "dipole_D": 0.07, "symmetry_number": 2}, "AlH3": {"spin": "singlet", "reacting_bonds": ["Al–H 1.59 Å, order 0.95"], "charges_e": ["Al +0.49"], "dipole_D": 0.0, "symmetry_number": 6}, "TiH3I": {"spin": "singlet", "reacting_bonds": ["Ti–H 1.68 Å, order 0.97"], "dipole_D": 0.42, "symmetry_number": 3}, "AlH2I": {"spin": "singlet", "reacting_bonds": ["Al–I 2.45 Å, order 1.20"], "charges_e": ["Al +0.46"], "dipole_D": 1.02, "symmetry_number": 2}}, "reaction_enthalpy_at_298_K_kJ_mol": {"ωB97M-V": 36.7, "PW6B95-D3(BJ)": 48.0, "PBE0-D3(BJ)": 45.9, "r²SCAN-D4": 52.1, "CCSD(T)": 57.8, "range": "21.1 kJ/mol, 44% of their mean size", "signs": "agree"}, "of_which_zero_point_kJ_mol": 0.1, "reaction_entropy_at_298_K_J_mol_K": 11.4, "ωB97M-V_reaction_free_energy_at_1_bar_kJ_mol": {"100 °C": 32.2, "200 °C": 30.5, "300 °C": 28.6, "400 °C": 26.8}, "paths": [{"whole_spin": "singlet", "tries": 64, "path": "The lowest found. A lower one may exist.", "stages": [{"no_barrier": "On the potential the free reactants can fall together into the products' complex with no barrier. ωB97X-D3(BJ) single points at 19 places on that approach, from +1 to -155 kJ/mol over those molecules in their lowest spins, show none over 4 kJ/mol, though one between two of them wouldn't show, and that functional and basis tend to bind more than ωB97M-V does."}], "lowest_complexes_found": [{"what": "the reactants' complex", "enthalpy_over_the_free_reactants_at_298_K_kJ_mol": {"ωB97M-V": -168.9, "PW6B95-D3(BJ)": -191.0, "PBE0-D3(BJ)": -191.8, "r²SCAN-D4": -188.1, "range": "22.9 kJ/mol, 12% of their mean size", "signs": "agree"}, "entropy_at_298_K_J_mol_K": -157.8, "parting": ["Ti–I 2.53 Å, order 1.23", "Al–H 1.70 Å, order 0.57"], "forming": ["Ti–H 1.88 Å, order 0.41", "Al–I 4.30 Å, order 0.00"], "other_bonds_between_the_two": ["Ti–Al 2.45 Å, order 0.65", "Ti–H 1.92 Å, order 0.35", "H–Al 1.66 Å, order 0.60"], "charge_on_the_first_reactants_atoms_e": -0.18}]}], "rates": {"no_saddle": "The methods enter only by the reaction's free energy, so their agreement says nothing of the rate's error.", "°C": [100, 200, 300, 400], "log10_rate_constant_cm3_per_molecule_and_s": {"ωB97M-V": [-14.1, -12.9, -12.1, -11.6], "PW6B95-D3(BJ)": [-15.7, -14.2, -13.2, -12.4], "PBE0-D3(BJ)": [-15.4, -13.9, -13.0, -12.3], "r²SCAN-D4": [-16.3, -14.6, -13.5, -12.8], "CCSD(T)": [-17.1, -15.3, -14.1, -13.2], "range": [3.0, 2.4, 2.0, 1.6]}, "ωB97M-V_log10_chance_per_collision": [-4.7, -3.6, -2.9, -2.3], "ωB97M-V_limited_at_300_°C_by": "the products' parting, so this is only a ceiling, and the need to line up can make the real rate far lower"}, "doubts": ["Some of these results are doubtful; see the notes after them."], "notes_on_the_results": {"doubts": ["At 100 °C and 1 bar a complex's free energy in ωB97M-V is 109 kJ/mol under both the free reactants' and the products'. So once collisions have cooled it the pair can be held there, and the products may come far more slowly than this rate, which counts only free reactants."]}, "run_times": ["search over shapes, conformers and spins, with the learned potential OrbMol-v2, 4 runs (4 to 5 atoms): 10 to 18 s each on 4 vCPUs (AMD EPYC, Intel Xeon).", "ωB97X-D3(BJ) relaxations and vibrations, and single points in four functionals, in PySCF (5 atoms): 125 s on 8 vCPUs (AMD EPYC).", "ωB97X-D3(BJ) relaxations and vibrations, and single points in four functionals, in PySCF, 3 runs (4 to 5 atoms): 15 to 79 s each on 4 vCPUs (AMD EPYC).", "search for a reaction's path, with the learned potential OrbMol-v2 (9 atoms): 184 s on 16 vCPUs (AMD EPYC).", "ωB97X-D3(BJ) single points along a path, in PySCF (9 atoms): 179 s on 8 vCPUs (AMD EPYC).", "ωB97X-D3(BJ) relaxation of a complex, its vibrations, and single points in four functionals, in PySCF (9 atoms): 371 s on 8 vCPUs (AMD EPYC).", "CCSD(T) in a triple-zeta basis, and MP2 in that and a quadruple-zeta one, in PySCF (5 atoms): 280 s on 8 vCPUs (Intel Xeon).", "CCSD(T) in a triple-zeta basis, and MP2 in that and a quadruple-zeta one, in PySCF, 3 runs (4 to 5 atoms): 7 to 242 s each on 4 vCPUs (AMD EPYC)."]}